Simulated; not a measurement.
{"series": "Wet etching of Si(SiH₃)₃–H by OH⁻", "what_changes": "the number of explicit waters", "about": "These values are gathered from the members' own records, and the series may have further members that aren't given here. A pair of members is compared in the methods that have both. The methods disagree on it if two put it in opposite orders, each by more than any stated margin, and it's otherwise too close to tell if one is within that margin. Signs are counted likewise. A percentage is null where the mean size is within the margin. Agreement between methods doesn't show that they're right.", "quantities": [{"quantity": "the free-energy barrier at 25 °C, in kJ/mol, as the largest rise from the separate reactants, their complex or an intermediate", "methods_and_checks": ["Each cluster is a free molecule, whose name gives the bond that breaks after a dash, or as atoms 1 and 2 of its SMILES, and one step's rate isn't a film's etch rate. The functionals' values are def2-TZVPD single points by PySCF 2.15.1, in SMD water unless another continuum is named, on B3LYP-D4's structures, which a learned potential proposed, and with B3LYP-D4's vibrations. Any CCSD(T) is Psi4 1.11's DLPNO, with MP2's correction to the basis limit and ωB97M-V's solvation. The separate reactants are the cluster alone, and the etchant with its waters, each at 1 mol/L but for water, which is pure. Every method's barrier is along the path whose top is the lowest found by ωB97M-V, though it may start from a minimum beside that path, and every method's highest free energy is on that same path, which needn't be the lowest by the other methods. These calculations missed their check against measurements. ωB97M-V's barriers are 13 kJ/mol (17%) off on average for molecules in water, and order 49 of 53 clearly different pairs rightly, but its differences are about as far off as the measured ones are large. Against films' etch rates it's 27 kJ/mol (30%) off for Si, Ge and their compounds, and 44 (54%) too low for metals' oxides. It orders only 24 of 35 clear pairs of films rightly, and wrongly makes nitride faster than silica in dilute HF, and Ge slower than Si in H₂O₂.", {"for": ["no further water molecules", "1 further water molecule"], "about": "The continuum alone hydrates a small ion too weakly, so with few waters the separate reactants lie too high, by tens of kJ/mol where there are none, and the levels above them are too low. The barrier can still be much higher, with so little water to carry a proton or hydrate the group that leaves."}, "Water's own path also runs in such a bath, so a barrier above water's doesn't mean that this etchant slows the step."], "members": [{"member": "no further water molecules", "note": "Associative.", "ωB97M-V": 46.0, "PBE0-D3(BJ)": 45.0, "r²SCAN-D4": 42.1, "LC-ωPBE-D3(BJ)": 38.4, "CCSD(T)": 44.5, "ωB97M-V in C-PCM": 44.4}, {"member": "1 further water molecule", "note": "Associative.", "ωB97M-V": 49.8, "PBE0-D3(BJ)": 49.9, "r²SCAN-D4": 47.5, "LC-ωPBE-D3(BJ)": 57.8, "CCSD(T)": 59.6, "ωB97M-V in C-PCM": 45.6}, {"member": "2 further water molecules", "note": "Associative.", "ωB97M-V": 64.7, "PBE0-D3(BJ)": 62.1, "r²SCAN-D4": 59.6, "LC-ωPBE-D3(BJ)": 71.7, "CCSD(T)": 75.6, "ωB97M-V in C-PCM": 56.6}, {"member": "3 further water molecules", "note": "Associative.", "ωB97M-V": 76.6, "PBE0-D3(BJ)": 70.6, "r²SCAN-D4": 64.7, "LC-ωPBE-D3(BJ)": 79.0, "CCSD(T)": 88.3, "ωB97M-V in C-PCM": 76.8}, {"member": "4 further water molecules", "note": "Associative.", "ωB97M-V": 82.4, "PBE0-D3(BJ)": 74.3, "r²SCAN-D4": 70.1, "LC-ωPBE-D3(BJ)": 85.2, "CCSD(T)": 97.0, "ωB97M-V in C-PCM": 78.7}, {"member": "6 further water molecules", "note": "Associative.", "ωB97M-V": 85.8, "PBE0-D3(BJ)": 83.0, "r²SCAN-D4": 76.7, "LC-ωPBE-D3(BJ)": 95.8, "ωB97M-V in C-PCM": 79.1}], "agreement": {"margin": 4.0, "all methods": {"on_each_member's_sign": {"agree": 6, "disagree": 0}, "on_each_pair's_order": {"agree": 11, "disagree": 0, "too_close_to_tell": 4}}, "PBE0-D3(BJ) against ωB97M-V": {"on_each_member's_sign": {"agree": 6, "disagree": 0}, "on_each_pair's_order": {"agree": 12, "disagree": 0, "too_close_to_tell": 3}, "mean_difference": -3.4, "mean_absolute_difference_as_percent_of_the_mean_size": 5.1, "mean_absolute_difference_in_changes_between_members_as_percent_of_their_mean_size": 18.2}, "r²SCAN-D4 against ωB97M-V": {"on_each_member's_sign": {"agree": 6, "disagree": 0}, "on_each_pair's_order": {"agree": 13, "disagree": 0, "too_close_to_tell": 2}, "mean_difference": -7.43, "mean_absolute_difference_as_percent_of_the_mean_size": 11.0, "mean_absolute_difference_in_changes_between_members_as_percent_of_their_mean_size": 25.3}, "LC-ωPBE-D3(BJ) against ωB97M-V": {"on_each_member's_sign": {"agree": 6, "disagree": 0}, "on_each_pair's_order": {"agree": 13, "disagree": 0, "too_close_to_tell": 2}, "mean_difference": 3.77, "mean_absolute_difference_as_percent_of_the_mean_size": 9.3, "mean_absolute_difference_in_changes_between_members_as_percent_of_their_mean_size": 35.3}, "ωB97M-V in C-PCM against ωB97M-V": {"on_each_member's_sign": {"agree": 6, "disagree": 0}, "on_each_pair's_order": {"agree": 11, "disagree": 0, "too_close_to_tell": 4}, "mean_difference": -4.02, "mean_absolute_difference_as_percent_of_the_mean_size": 6.0, "mean_absolute_difference_in_changes_between_members_as_percent_of_their_mean_size": 18.6}, "CCSD(T) against ωB97M-V": {"on_each_member's_sign": {"agree": 5, "disagree": 0}, "on_each_pair's_order": {"agree": 9, "disagree": 0, "too_close_to_tell": 1}, "mean_difference": 9.1, "mean_absolute_difference_as_percent_of_the_mean_size": 15.2, "mean_absolute_difference_in_changes_between_members_as_percent_of_their_mean_size": 34.2}}}, {"quantity": "the path's highest free energy above the separate reactants at 25 °C, in kJ/mol", "methods_and_checks": ["Each cluster is a free molecule, whose name gives the bond that breaks after a dash, or as atoms 1 and 2 of its SMILES, and one step's rate isn't a film's etch rate. The functionals' values are def2-TZVPD single points by PySCF 2.15.1, in SMD water unless another continuum is named, on B3LYP-D4's structures, which a learned potential proposed, and with B3LYP-D4's vibrations. Any CCSD(T) is Psi4 1.11's DLPNO, with MP2's correction to the basis limit and ωB97M-V's solvation. The separate reactants are the cluster alone, and the etchant with its waters, each at 1 mol/L but for water, which is pure. Every method's barrier is along the path whose top is the lowest found by ωB97M-V, though it may start from a minimum beside that path, and every method's highest free energy is on that same path, which needn't be the lowest by the other methods. These calculations missed their check against measurements. ωB97M-V's barriers are 13 kJ/mol (17%) off on average for molecules in water, and order 49 of 53 clearly different pairs rightly, but its differences are about as far off as the measured ones are large. Against films' etch rates it's 27 kJ/mol (30%) off for Si, Ge and their compounds, and 44 (54%) too low for metals' oxides. It orders only 24 of 35 clear pairs of films rightly, and wrongly makes nitride faster than silica in dilute HF, and Ge slower than Si in H₂O₂.", {"for": ["no further water molecules", "1 further water molecule"], "about": "The continuum alone hydrates a small ion too weakly, so with few waters the separate reactants lie too high, by tens of kJ/mol where there are none, and the levels above them are too low. The barrier can still be much higher, with so little water to carry a proton or hydrate the group that leaves."}, "Water's own path also runs in such a bath, so a barrier above water's doesn't mean that this etchant slows the step."], "members": [{"member": "no further water molecules", "ωB97M-V": 28.3, "PBE0-D3(BJ)": 33.4, "r²SCAN-D4": 26.6, "LC-ωPBE-D3(BJ)": 36.4, "CCSD(T)": 37.0, "ωB97M-V in C-PCM": 25.2}, {"member": "1 further water molecule", "ωB97M-V": 49.8, "PBE0-D3(BJ)": 49.9, "r²SCAN-D4": 47.5, "LC-ωPBE-D3(BJ)": 57.8, "CCSD(T)": 59.6, "ωB97M-V in C-PCM": 33.2}, {"member": "2 further water molecules", "ωB97M-V": 64.7, "PBE0-D3(BJ)": 62.1, "r²SCAN-D4": 59.6, "LC-ωPBE-D3(BJ)": 71.7, "CCSD(T)": 75.6, "ωB97M-V in C-PCM": 56.6}, {"member": "3 further water molecules", "ωB97M-V": 76.6, "PBE0-D3(BJ)": 70.6, "r²SCAN-D4": 64.7, "LC-ωPBE-D3(BJ)": 79.0, "CCSD(T)": 88.3, "ωB97M-V in C-PCM": 76.8}, {"member": "4 further water molecules", "ωB97M-V": 82.4, "PBE0-D3(BJ)": 74.3, "r²SCAN-D4": 70.1, "LC-ωPBE-D3(BJ)": 85.2, "CCSD(T)": 97.0, "ωB97M-V in C-PCM": 78.7}, {"member": "6 further water molecules", "ωB97M-V": 85.8, "PBE0-D3(BJ)": 83.0, "r²SCAN-D4": 76.7, "LC-ωPBE-D3(BJ)": 95.8, "ωB97M-V in C-PCM": 79.1}], "agreement": {"margin": 4.0, "all methods": {"on_each_member's_sign": {"agree": 6, "disagree": 0}, "on_each_pair's_order": {"agree": 12, "disagree": 0, "too_close_to_tell": 3}}, "PBE0-D3(BJ) against ωB97M-V": {"on_each_member's_sign": {"agree": 6, "disagree": 0}, "on_each_pair's_order": {"agree": 13, "disagree": 0, "too_close_to_tell": 2}, "mean_difference": -2.38, "mean_absolute_difference_as_percent_of_the_mean_size": 6.4, "mean_absolute_difference_in_changes_between_members_as_percent_of_their_mean_size": 21.3}, "r²SCAN-D4 against ωB97M-V": {"on_each_member's_sign": {"agree": 6, "disagree": 0}, "on_each_pair's_order": {"agree": 14, "disagree": 0, "too_close_to_tell": 1}, "mean_difference": -7.07, "mean_absolute_difference_as_percent_of_the_mean_size": 10.9, "mean_absolute_difference_in_changes_between_members_as_percent_of_their_mean_size": 21.6}, "LC-ωPBE-D3(BJ) against ωB97M-V": {"on_each_member's_sign": {"agree": 6, "disagree": 0}, "on_each_pair's_order": {"agree": 14, "disagree": 0, "too_close_to_tell": 1}, "mean_difference": 6.38, "mean_absolute_difference_as_percent_of_the_mean_size": 9.9, "mean_absolute_difference_in_changes_between_members_as_percent_of_their_mean_size": 13.8}, "ωB97M-V in C-PCM against ωB97M-V": {"on_each_member's_sign": {"agree": 6, "disagree": 0}, "on_each_pair's_order": {"agree": 12, "disagree": 0, "too_close_to_tell": 3}, "mean_difference": -6.33, "mean_absolute_difference_as_percent_of_the_mean_size": 9.9, "mean_absolute_difference_in_changes_between_members_as_percent_of_their_mean_size": 25.7}, "CCSD(T) against ωB97M-V": {"on_each_member's_sign": {"agree": 5, "disagree": 0}, "on_each_pair's_order": {"agree": 10, "disagree": 0}, "mean_difference": 11.1, "mean_absolute_difference_as_percent_of_the_mean_size": 18.5, "mean_absolute_difference_in_changes_between_members_as_percent_of_their_mean_size": 10.1}}}]}